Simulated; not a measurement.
{"formula": "CaMn6P4", "space_group": "P-6m2", "property": "plasma frequency and Fermi velocity", "method": {"name": "r²SCAN", "program": "The DFT code and BoltzTraP2 26.3.1", "known_error": "In our tests on 28 metals, its plasma frequencies missed the measured ones by 13% in the median and were mostly too high, most of all in the magnets Fe and FeSn, at 1.7 and 2.6 times the measured."}, "notes": ["BoltzTraP2 interpolated the bands from 230 irreducible k-points. The sums over the Fermi surface are at 300 K, without spin–orbit coupling, averaged over magnetic domains. The plasma frequency is Drude's, unscreened. All electrons are taken to have one mean free path λ, which isn't calculated. Correlations that make electrons heavier are left out.", "These are the figures of the magnetic order that is given, and can change much with that order.", "The remaining notes are on the crystal's structure and ground state.", "r²SCAN can give a metal moments that are too large, or that the real one lacks, and can choose the wrong order.", "r²SCAN's large moments on Mn made several metals' volumes over 5% too large in our tests."], "caution": "The crystal's structure or ground state is in some doubt; see the notes after the results.", "values": {"plasma_frequency_eV": 2.17, "rms_fermi_velocity_1e5_m_per_s": 2.21, "resistivity_times_mean_free_path_1e-16_ohm_m2": 25.0, "lowest_plasma_frequency_eV": 1.78, "highest_plasma_frequency_eV": 2.79, "resistivity_times_mean_free_path_along_best_axis_1e-16_ohm_m2": 15.8, "resistivity_times_mean_free_path_along_worst_axis_1e-16_ohm_m2": 35.3, "spin_polarisation_of_current_percent": 6}, "structure": {"cell": {"a": 7.164, "c": 3.622}, "sites": [["Ca", "1a", 0, 0, 0], ["Mn", "3j", 0.5377, 0.4623, 0], ["Mn", "3k", 0.2039, 0.7961, 0.5], ["P", "1c", "1/3", "2/3", 0], ["P", "3k", 0.8208, 0.1792, 0.5]], "relaxed_in": "r²SCAN", "starting_structure": "a guess, made by putting other elements into a known structure and scaling its cell"}, "ground_state": {"method": "r²SCAN", "program": "dft", "energy_above_hull_meV_per_atom": 84, "magnetic_order": "ferrimagnetic"}, "notes_on_the_results": {"notes": ["The plasma frequency is 1.78 eV in the ab plane and 2.79 along c, with a root mean square of 2.17.", "The resistivity times λ is 35.3 × 10⁻¹⁶ Ω m² in the ab plane and 15.8 along c, with a harmonic mean of 25.0.", "The mean plasma frequency is 1.58 eV for the majority spin and 1.49 eV for the minority spin, which add in squares. In these sums the two spins have 0.33 and 0.21 states per eV and atom, with root-mean-square velocities of 2.05 and 2.43 × 10⁵ m/s. With one relaxation time, the current's spin polarisation is 6%, in favour of the majority spin.", "The remaining notes are on the crystal's structure and ground state.", "A non-collinear magnetic order, of which none was calculated, is likely to be lower.", "In its magnetic order, a distortion strains the crystal by up to 0.6% and shifts atoms by up to 0.03 Å, which is averaged out in the structure that is given."]}, "run_times": {"this_property": ["r²SCAN single point with band energies, 3 runs (11 atoms, 540 k-points, spin-polarised): from 28 s (bands at 92 k-points) to 46 s (bands at 320 k-points) on 16 vCPUs (AMD EPYC), summing to 1.9 min.", "BoltzTraP2, band interpolation and Boltzmann transport, 2 runs (11 atoms, 10 bands): 4 s (92 irreducible k-points) and 4 s (230 irreducible k-points) on 4 vCPUs (AMD EPYC).", "Together these used 31 vCPU-minutes."]}}